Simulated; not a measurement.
{"series": "Adsorption of the hydrides of Si, P, S and Cl on fluorinated monoclinic HfO₂(-111), with 18.3 F per nm², beyond DFT", "what_changes": "the element", "about": "These values are gathered from the members' own records, and the series may have further members that aren't given here. A pair of members is compared in the methods that have both. The methods disagree on it if two put it in opposite orders, each by more than any stated margin, and it's otherwise too close to tell if one is within that margin. Signs are counted likewise. A percentage is null where the mean size is within the margin. Agreement between methods doesn't show that they're right.", "quantities": [{"quantity": "adsorption energy, in eV", "methods_and_checks": ["Plane-wave PAW DFT, with one adsorbate in a periodic slab's cell. A learned potential proposed the poses, r²SCAN+rVV10 relaxed the best, and the other functionals took its lowest structure, which they relaxed again on metals and left as it was elsewhere, so another form may be lower in them. Each value is for the lowest structure found in which the adsorbate stays whole, counted from the clean slab and the free adsorbate, and is negative for binding. A member that reacted in every start, or in effect in its lowest structure, is missing. Reactions weren't searched for and no barrier was calculated, so a member with no remark on a lower product may be only metastable too. Members can also differ in their cell, as each one's coverage shows, and unlike surfaces in their slab's thickness and in how fully they're ended. The methods beyond DFT are single points on r²SCAN+rVV10's structures. The RPA takes the whole slab and PBEsol's orbitals, and rSE adds renormalised single excitations. A CCSD(T)-corrected value is RPA+rSE's on the slab, or failing that r²SCAN+rVV10's, plus CCSD(T)'s difference from it on a capped cluster."], "members": [{"member": "SiH4", "note": "0.8 per nm²; H partly bonded to the surface's Hf at 2.41 Å; counted from a metastable form of the clean slab; in r²SCAN+rVV10 its class is unchecked against measurements; in RPA+rSE its class is unchecked against measurements", "RPA+rSE": -0.32, "RPA": -0.22, "r²SCAN+rVV10": -0.31, "rev-vdW-DF2": -0.22, "RPBE-D3": -0.15, "HSE06-D3": -0.37, "ωB97M-V": -0.34}, {"member": "PH3", "note": "0.8 per nm²; P bonded to the surface's Hf at 2.94 Å, with 1 Hf–F bond of the slab opened; counted from a metastable form of the clean slab; in r²SCAN+rVV10 its class is unchecked against measurements; in RPA+rSE its class is unchecked against measurements", "RPA+rSE": -0.68, "RPA": -0.62, "r²SCAN+rVV10": -0.68, "rev-vdW-DF2": -0.54, "RPBE-D3": -0.42, "HSE06-D3": -0.8, "ωB97M-V": -0.66}, {"member": "H2S", "note": "0.8 per nm²; S bonded to the surface's Hf at 2.94 Å, with 1 Hf–F bond of the slab opened; counted from a metastable form of the clean slab; in r²SCAN+rVV10 its class is unchecked against measurements; in RPA+rSE its class is unchecked against measurements", "RPA+rSE": -0.65, "RPA": -0.58, "r²SCAN+rVV10": -0.66, "rev-vdW-DF2": -0.52, "RPBE-D3": -0.38, "HSE06-D3": -0.72, "ωB97M-V": -0.63}, {"member": "HCl", "note": "0.8 per nm²; Cl bonded to the surface's Hf at 3.02 Å, hydrogen-bonded, with 1 Hf–F bond of the slab opened; counted from a metastable form of the clean slab; in r²SCAN+rVV10 its class is unchecked against measurements; in RPA+rSE its class is unchecked against measurements", "RPA+rSE": -0.36, "RPA": -0.29, "r²SCAN+rVV10": -0.4, "rev-vdW-DF2": -0.28, "RPBE-D3": -0.14, "HSE06-D3": -0.42, "ωB97M-V": -0.36}], "agreement": {"margin": 0.05, "all methods": {"on_each_member's_sign": {"agree": 4, "disagree": 0}, "on_each_pair's_order": {"agree": 4, "disagree": 0, "too_close_to_tell": 2}}, "RPA against RPA+rSE": {"on_each_member's_sign": {"agree": 4, "disagree": 0}, "on_each_pair's_order": {"agree": 4, "disagree": 0, "too_close_to_tell": 2}, "mean_difference": 0.075, "mean_absolute_difference_as_percent_of_the_mean_size": 14.9, "mean_absolute_difference_in_changes_between_members_as_percent_of_their_mean_size": 8.8}, "r²SCAN+rVV10 against RPA+rSE": {"on_each_member's_sign": {"agree": 4, "disagree": 0}, "on_each_pair's_order": {"agree": 4, "disagree": 0, "too_close_to_tell": 2}, "mean_difference": -0.01, "mean_absolute_difference_as_percent_of_the_mean_size": 3.0, "mean_absolute_difference_in_changes_between_members_as_percent_of_their_mean_size": 11.7}, "rev-vdW-DF2 against RPA+rSE": {"on_each_member's_sign": {"agree": 4, "disagree": 0}, "on_each_pair's_order": {"agree": 4, "disagree": 0, "too_close_to_tell": 2}, "mean_difference": 0.112, "mean_absolute_difference_as_percent_of_the_mean_size": 22.4, "mean_absolute_difference_in_changes_between_members_as_percent_of_their_mean_size": 15.3}, "RPBE-D3 against RPA+rSE": {"on_each_member's_sign": {"agree": 4, "disagree": 0}, "on_each_pair's_order": {"agree": 4, "disagree": 0, "too_close_to_tell": 2}, "mean_difference": 0.23, "mean_absolute_difference_as_percent_of_the_mean_size": 45.8, "mean_absolute_difference_in_changes_between_members_as_percent_of_their_mean_size": 24.8}, "HSE06-D3 against RPA+rSE": {"on_each_member's_sign": {"agree": 4, "disagree": 0}, "on_each_pair's_order": {"agree": 4, "disagree": 0, "too_close_to_tell": 2}, "mean_difference": -0.075, "mean_absolute_difference_as_percent_of_the_mean_size": 14.9, "mean_absolute_difference_in_changes_between_members_as_percent_of_their_mean_size": 16.1}, "ωB97M-V against RPA+rSE": {"on_each_member's_sign": {"agree": 4, "disagree": 0}, "on_each_pair's_order": {"agree": 4, "disagree": 0, "too_close_to_tell": 2}, "mean_difference": 0.005, "mean_absolute_difference_as_percent_of_the_mean_size": 3.0, "mean_absolute_difference_in_changes_between_members_as_percent_of_their_mean_size": 10.2}}}]}